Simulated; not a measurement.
{"film": "amorphous InGaZnO₄ (cooled at 3 K/ps)", "defect": "one added O", "series": "Added O atoms in amorphous InGaZnO₄ (cooled at 3 K/ps), from site to site", "method": "Plane-wave PAW DFT in our DFT code, at the one k-point (¼, ¼, ¼) and at the film's own fixed lattice. r²SCAN found the structures, with the middle of a smooth cutoff at 330 eV in the searches and then at 540 eV. HSE06, DD-PBE0 and HISS are single points at those structures, at 510 eV. DD-PBE0 has 1/ε∞ = 0.275 of exact exchange, by the film's calculated ε∞, and HISS is a double range-separated hybrid. An even number of electrons was relaxed without spin, and then tested for a lower magnetic state in r²SCAN, but in the hybrids only at a peroxide's saddles with a narrow gap. \"HSE06, relaxed\" is no single point, but has each structure converged again in HSE06. At each charge DFT relaxed starting structures about the site. Where a first round of those gave a form of the wanted sort, with an even number of electrons, a learned potential proposed more. The lowest form of that sort was taken, which needn't be the lowest in the cell. Where hops were searched, it then settled, step by step, into any lower minimum that it reaches with its charge kept, either over less than 0.2 eV or, if that minimum is no hop away, by a way no higher than its lowest hop. The film wasn't annealed about it. At −2 the added O is an oxide ion like the rest, and is taken to be the one that is left over when all O are matched to the perfect film's sites by the least movement. At 0 two O are bonded, as a peroxide. The first starts lay within about 3.5 Å of the chosen O, and were followed wherever they relaxed to. The charge −1, which has one hole within 4.2 Å of the added O, was searched from their forms. A single hole counts as trapped if two atoms have at least 0.45 of its spin in r²SCAN, by Hirshfeld's moments. r²SCAN tends to spread a hole, and to distort the film too little about it. It may find none where a hybrid would, and the hybrids' single points may bind one too weakly. That, or a missed form, would make the correlation energy U too low. So a hole was also relaxed in HSE06 directly, with the metals pushed back from one O near the defect, and the spin set there. It began from r²SCAN's lowest minimum, or from the form with no hole, and r²SCAN's starts may include its result. In \"HSE06, relaxed\", levels and comparisons between sites take the lower of the two forms, unless that hole went over 4.2 Å away. Where it's over 0.1 eV the lower, those comparisons leave out the other methods' values that involve this charge, as a film's means always do. They leave out those values in every method where HSE06's hole didn't stay at the defect, and r²SCAN's lies over 0.2 eV above one that spread or went elsewhere. A hop moves the defect by over 1.5 Å, or changes which anions are bonded to each other. It keeps its charge all the way, and in r²SCAN has a barrier back of at least 0.15 eV. Ways on which the charge leaves for a band weren't aimed at, and don't count. An oxide ion often moves by pushing on the next, so any O within 3 Å of it may make that move. But where the spare's own place moves no more than 1.5 Å, it's called a rearrangement, and isn't ranked among the ion's hops. A peroxide's paths were searched without spin, so a lower one on which its two holes part would be missed. A hop's barrier is r²SCAN's highest saddle over the start, with no zero-point energy or correction for images. Where it has several, those within 0.1 eV of that one were tested too, and some lower ones, as where its prefactor is large. So was every saddle at which a peroxide's bond is over 1.6 Å long, or shared with a third O, as the hybrids raise those. Its rate adds the waiting time over any of them that lengthens the wait by a quarter or more in some method. An untested one may still be the slowest. A rate is along that one way, and counts no time in any minimum but the start. A hop's end may fall further. A single hop may be undone, so these aren't the activation energies of diffusion. Climbing-image nudged elastic bands (NEBs) ran towards the likeliest neighbouring minima. A saddle was sought at each hump, and any that converged was relaxed down both sides, until saddles, or NEBs with no hump, joined the two ends, or a few rounds had run. The lowest hops found are given, with each sort of end in turn. Rates are from harmonic transition-state theory with quantum modes and no thermal expansion, times Skodje and Truhlar's tunnelling factor for a parabolic barrier. A prefactor is one saddle's rate divided by exp(−barrier/kT), so it includes the zero-point energy, which the barrier leaves out. Every method's rate has r²SCAN's prefactor, in which any other mode within 15 cm⁻¹ of zero counts as 15. The modes are the whole cell's, at the lower cutoff. Structures and charges are r²SCAN's. A way that was still unjoined after a few rounds of NEBs was dropped, unless those put it under every joined hop, in which case more were run. In, Ga and Zn count as bonded to O, F or N within 2.65, 2.35 and 2.5 Å, and to Cl within 0.35 more. Two anions are bonded within 2.1 Å, or 2.3 with Cl. A metal's count of O leaves out an added O₂. Its bond to O is broken or made if it passes that length by 0.15 Å on both sides.", "film's_making": "The film is modelled by 8 cubic, periodic and stoichiometric cells of 168 atoms, with no surface and no hydrogen of their own. A learned potential cooled each from a melt, at 3 K/ps from 1,900 to 700 K, at no pressure. r²SCAN relaxed the cells to zero pressure, though a cube keeps a shear stress of about 1 GPa, and aged them: it put a vacancy (neutral, and +2) or a proton at each O, or a hydride beside each metal atom, relaxed, undid that and relaxed again, and kept any form that was over 0.04 eV lower with no O–O or metal–metal bond. A wider search can still find lower ones. A sputtered or ALD film isn't made so, and its structure may differ.", "known_errors": "At 14 sites of seven such defects in two compositions, r²SCAN's search was repeated with about twice the starts and paths. Two, of F and Cl in an O's place, found lower starts and hadn't ended. Of the others' 14 lowest barriers, eight stayed within 0.05 eV, and six fell, by 3 to 23%, so a lower hop is often missed. Converged again in cells four times as large, in r²SCAN at the lower cutoff, 13 barriers moved by 0.06 eV (root mean square; 4% of their mean), and one of them by about 20%. Another, which moves 26 atoms, didn't converge there. At the same structures, 94 r²SCAN barriers, none of them O₂'s, differed in VASP by 0.05 eV (root mean square; 4% of their mean), and the oxide ion's by 9%. Against the RPA at the same structures, 131 barriers of F, Cl, N₂ and the oxide ion differed by 8% in r²SCAN, 4% in HSE06, 5% in DD-PBE0 and 14% in HISS (root mean squares, over their mean of 1.3 eV). But 31 of a peroxide were on average 5% under the RPA's in r²SCAN, and 28% over it in HSE06, 33% in DD-PBE0 and 55% in HISS. These defects' prefactors weren't tested, and nor was the harmonic approximation.", "lab_check": "We know of no measured barrier or rate that is surely this defect's, so these values are unchecked.", "cell": {"atoms": "In24 Ga24 Zn24 O96", "side_Å": 12.95, "film's_density_g/cm³": 5.88}, "site": "cell 2, site 92, an O that was chosen at random, apart from its cell's others", "charges": [{"charge": "−2", "start": {"it_is": "an oxide ion", "its_anions": [{"atom": "O", "its_metals_(and_how_many_O_each_has)": "Ga at 1.81 Å (4 O), Ga at 1.86 Å (5 O), In at 2.09 Å (6 O)", "Bader_charge_e": -1.32}]}, "other_charges'_lowest_forms,_with_electrons_at_the_conduction_edge": {"0": {"away_Å": 4.0, "over_this_start,_with_that_move_but_no_barrier_eV": {"r²SCAN": 1.86, "HSE06": 2.4, "DD-PBE0": 3.25, "HISS": 3.48, "HSE06, relaxed": 2.45}}, "−1": {"away_Å": 0.2, "over_this_start,_with_that_move_but_no_barrier_eV": {"r²SCAN": 0.94, "HSE06": 1.38, "DD-PBE0": 1.82, "HISS": 2.0, "HSE06, relaxed": 1.4}}}, "search": "43 relaxations at neighbouring places, 35 NEBs and 32 saddles, some of which may be the same", "hops": [{"hop": "the spare oxide ion moves on", "the_spare's_place_moves,_whichever_O_takes_it,_by_Å": 2.95, "saddles_on_the_way": 4, "film's_change": {"furthest_move": "O by 1.83 Å", "move_over_0.5_Å": "9 O, 3 Zn and 1 Ga", "bonds_broken": "1 In–O, 2 Ga–O and 4 Zn–O", "bonds_made": "2 In–O, 2 Ga–O and 4 Zn–O"}, "saddle": {"its_unstable_mode_moves_most": "O", "moving_O's_metals": "Ga at 1.83 Å (4 O), Ga at 1.90 Å (5 O)", "atoms_within_3.5_Å_of_the_moving_O_xyz": "O 0.00 0.00 0.00; Ga -0.76 -1.65 -0.23; Ga 0.41 0.65 1.74; Ga -1.43 1.81 -0.60; O -1.08 1.87 1.26; In 2.37 -0.90 -0.79; O 0.73 -2.22 -1.29; O 2.32 1.13 -1.32; O 1.22 -1.09 2.39; O -1.88 -1.67 -1.67; O 1.86 1.79 1.65; O -1.28 -2.53 1.26; O -0.22 2.79 -1.53", "imaginary_wavenumber_cm⁻¹": 118}, "end": {"it_is": "an oxide ion", "its_anions": [{"atom": "O", "its_metals_(and_how_many_O_each_has)": "Zn at 1.94 Å (4 O), Ga at 1.96 Å (5 O), Ga at 1.97 Å (5 O), Zn at 2.00 Å (4 O)", "Bader_charge_e": -1.31}]}, "end_over_the_start_eV": {"r²SCAN": 0.11, "HSE06": 0.29, "DD-PBE0": 0.32, "HISS": 0.5, "HSE06, relaxed": 0.3}, "barrier_eV": {"r²SCAN": 0.4, "HSE06": 0.59, "DD-PBE0": 0.63, "HISS": 0.83, "HSE06, relaxed": 0.6}, "barrier's_range_across_methods": {"eV": 0.43, "percent_of_their_mean": 70}, "zero-point_change_eV": -0.07, "other_saddles_that_slow_it": [{"over_r²SCAN's_highest_eV": {"r²SCAN": -0.06, "HSE06": -0.07, "DD-PBE0": -0.06, "HISS": -0.03}, "imaginary_wavenumber_cm⁻¹": 33, "zero-point_change_eV": -0.08, "prefactor_THz": {"100 °C": 17.0, "250 °C": 12.0, "400 °C": 10.0}}, {"over_r²SCAN's_highest_eV": {"r²SCAN": -0.08, "HSE06": -0.19, "DD-PBE0": -0.23, "HISS": -0.42}, "imaginary_wavenumber_cm⁻¹": 59, "zero-point_change_eV": 0.0, "prefactor_THz": {"100 °C": 1.6, "250 °C": 1.6, "400 °C": 1.6}}], "rates": {"100 °C": {"prefactor_THz": 19.0, "log10_of_the_rate_per_second": {"r²SCAN": 7.5, "HSE06": 5.2, "DD-PBE0": 4.7, "HISS": 1.8, "HSE06, relaxed": 5.1}, "range_in_decades": 5.6}, "250 °C": {"prefactor_THz": 14.0, "log10_of_the_rate_per_second": {"r²SCAN": 8.8, "HSE06": 7.3, "DD-PBE0": 6.9, "HISS": 4.9, "HSE06, relaxed": 7.2}, "range_in_decades": 3.9}, "400 °C": {"prefactor_THz": 13.0, "log10_of_the_rate_per_second": {"r²SCAN": 9.5, "HSE06": 8.4, "DD-PBE0": 8.2, "HISS": 6.6, "HSE06, relaxed": 8.4}, "range_in_decades": 2.9}}, "notes": ["Its rates count the other saddles given too, while the barrier and the prefactor beside them are those of r²SCAN's highest alone. A height over it is from single points at both saddles, as the search left them, with spin tested only at a narrow gap. Relaxed HSE06 takes HSE06's.", "Much of the cell rearranges on the way, so its barrier and prefactor may depend strongly on the cell's size."]}, {"hop": "the spare oxide ion moves on", "the_spare's_place_moves,_whichever_O_takes_it,_by_Å": 4.48, "saddles_on_the_way": 5, "film's_change": {"furthest_move": "O by 3.37 Å", "move_over_0.5_Å": "11 O, 3 Zn, 2 Ga and 1 In", "bonds_broken": "1 In–O, 3 Ga–O and 5 Zn–O", "bonds_made": "4 In–O, 3 Ga–O and 7 Zn–O"}, "saddle": {"its_unstable_mode_moves_most": "O", "moving_O's_metals": "Ga at 1.88 Å (4 O), Zn at 1.97 Å (4 O), Ga at 2.15 Å (5 O)", "atoms_within_3.5_Å_of_the_moving_O_xyz": "O 0.00 0.00 0.00; Ga -1.55 -0.41 -0.99; Zn -0.87 1.55 0.85; Ga 2.15 -0.05 0.01; Ga 0.25 -1.70 1.70; O -1.28 -2.15 0.61; O 1.80 -0.71 1.74; O 1.96 -1.34 -1.34; O -2.59 0.88 -0.02; O -0.93 0.54 -2.52; O 2.06 1.78 0.59; Zn -0.14 2.26 -1.95; In 0.90 -0.40 -2.85; O -0.05 2.15 2.45; O -0.32 3.24 -0.21", "imaginary_wavenumber_cm⁻¹": 99}, "end": {"it_is": "an oxide ion", "its_anions": [{"atom": "O", "its_metals_(and_how_many_O_each_has)": "Ga at 1.89 Å (5 O), In at 2.17 Å (6 O), In at 2.27 Å (6 O)", "Bader_charge_e": -1.3}]}, "end_over_the_start_eV": {"r²SCAN": 0.5, "HSE06": 0.78, "DD-PBE0": 0.84, "HISS": 1.18, "HSE06, relaxed": 0.78}, "barrier_eV": {"r²SCAN": 0.82, "HSE06": 1.06, "DD-PBE0": 1.13, "HISS": 1.47, "HSE06, relaxed": 1.07}, "barrier's_range_across_methods": {"eV": 0.65, "percent_of_their_mean": 58}, "zero-point_change_eV": -0.11, "other_saddles_that_slow_it": [{"over_r²SCAN's_highest_eV": {"r²SCAN": -0.1, "HSE06": -0.15, "DD-PBE0": -0.17, "HISS": -0.25}, "imaginary_wavenumber_cm⁻¹": 81, "zero-point_change_eV": -0.09, "prefactor_THz": {"100 °C": 140.0, "250 °C": 99.0, "400 °C": 86.0}}], "rates": {"100 °C": {"prefactor_THz": 440.0, "log10_of_the_rate_per_second": {"r²SCAN": 3.5, "HSE06": 0.3, "DD-PBE0": -0.6, "HISS": -5.2, "HSE06, relaxed": 0.2}, "range_in_decades": 8.7}, "250 °C": {"prefactor_THz": 280.0, "log10_of_the_rate_per_second": {"r²SCAN": 6.4, "HSE06": 4.2, "DD-PBE0": 3.5, "HISS": 0.3, "HSE06, relaxed": 4.1}, "range_in_decades": 6.1}, "400 °C": {"prefactor_THz": 230.0, "log10_of_the_rate_per_second": {"r²SCAN": 8.1, "HSE06": 6.4, "DD-PBE0": 5.9, "HISS": 3.4, "HSE06, relaxed": 6.3}, "range_in_decades": 4.7}}, "notes": ["Its rates count the other saddle given too, while the barrier and the prefactor beside them are those of r²SCAN's highest alone. A height over it is from single points at both saddles, as the search left them, with spin tested only at a narrow gap. Relaxed HSE06 takes HSE06's.", "Much of the cell rearranges on the way, so its barrier and prefactor may depend strongly on the cell's size."]}], "barriers_of_the_other_hops_that_were_found,_in_r²SCAN_at_the_lower_cutoff_eV": [1.03, 1.24, 1.39], "notes": ["While its hops were searched, it settled 0.18 eV under the first search's lowest form, in r²SCAN, and they start from there.", "r²SCAN's search also met a minimum 0.34 eV under the start, with the defect 5.4 Å away and 23 of the atoms moved by over 0.5 Å. That may be a gain of the film's own."]}, {"charge": "0", "start": {"it_is": "a peroxide ion", "bonds": ["O–O at 1.492 Å"], "its_anions": [{"atom": "O", "its_metals_(and_how_many_O_each_has)": "In at 2.19 Å (5 O), In at 2.22 Å (4 O), Zn at 2.26 Å (4 O)", "Bader_charge_e": -0.73}, {"atom": "O", "its_metals_(and_how_many_O_each_has)": "Ga at 2.10 Å (5 O), Zn at 2.11 Å (4 O)", "Bader_charge_e": -0.72}]}, "other_charges'_lowest_forms,_with_electrons_at_the_conduction_edge": {"−1": {"away_Å": 3.8, "over_this_start,_with_that_move_but_no_barrier_eV": {"r²SCAN": -0.92, "HSE06": -1.02, "DD-PBE0": -1.43, "HISS": -1.48, "HSE06, relaxed": -1.05}}, "−2": {"away_Å": 4.0, "over_this_start,_with_that_move_but_no_barrier_eV": {"r²SCAN": -1.86, "HSE06": -2.4, "DD-PBE0": -3.25, "HISS": -3.48, "HSE06, relaxed": -2.45}}}, "search": "36 relaxations at neighbouring places, 24 NEBs and 30 saddles, some of which may be the same", "hops": [{"hop": "the O–O bond passes to another pair of O", "saddles_on_the_way": 1, "film's_change": {"furthest_move": "O by 1.31 Å", "move_over_0.5_Å": "1 O", "bonds_broken": "1 Ga–O"}, "saddle": {"its_unstable_mode_moves_most": "O", "bonds": ["O–O at 2.036 Å", "O–O at 1.812 Å"], "its_anions": [{"atom": "O", "its_metals_(and_how_many_O_each_has)": "Zn at 2.07 Å (4 O), In at 2.10 Å (4 O), In at 2.12 Å (5 O)", "Bader_charge_e": -1.07}, {"atom": "O", "its_metals_(and_how_many_O_each_has)": "Ga at 1.88 Å (4 O), Ga at 1.91 Å (5 O)", "Bader_charge_e": -0.97}, {"atom": "O", "its_metals_(and_how_many_O_each_has)": "Ga at 1.95 Å (4 O), Zn at 2.12 Å (4 O), Ga at 2.30 Å (5 O)", "Bader_charge_e": -0.71}], "moving_O's_metals": "Ga at 1.95 Å (4 O), Zn at 2.12 Å (4 O), Ga at 2.30 Å (5 O)", "atoms_within_3.5_Å_of_the_moving_O_xyz": "O 0.00 0.00 0.00; O 1.80 -0.18 -0.11; Ga 0.33 1.44 -1.27; O -2.01 -0.09 -0.31; Zn -0.35 0.38 2.06; Ga 1.14 -1.90 -0.58; O 0.12 -1.95 -2.08; O -0.83 0.99 -2.58; In -1.66 -0.90 -2.21; O -0.48 2.88 -0.38; Zn -2.31 1.93 0.04; O -1.83 1.55 1.88; Ga 2.65 0.09 1.55; O 0.67 -2.89 0.86; O 1.38 0.40 2.84; O -1.51 -1.12 2.64; O 1.75 2.31 -1.91; In -3.13 -0.79 1.35", "imaginary_wavenumber_cm⁻¹": 258}, "end": {"it_is": "a peroxide ion", "bonds": ["O–O at 1.471 Å"], "its_anions": [{"atom": "O", "its_metals_(and_how_many_O_each_has)": "Ga at 1.92 Å (4 O), Ga at 1.94 Å (4 O)", "Bader_charge_e": -0.74}, {"atom": "O", "its_metals_(and_how_many_O_each_has)": "Ga at 1.89 Å (4 O), Zn at 2.11 Å (4 O)", "Bader_charge_e": -0.7}]}, "end_over_the_start_eV": {"r²SCAN": 0.37, "HSE06": 0.31, "DD-PBE0": 0.29, "HISS": 0.19, "HSE06, relaxed": 0.3}, "barrier_eV": {"r²SCAN": 0.75, "HSE06": 1.09, "DD-PBE0": 1.14, "HISS": 1.32, "HSE06, relaxed": 1.1}, "barrier's_range_across_methods": {"eV": 0.56, "percent_of_their_mean": 52}, "zero-point_change_eV": -0.01, "rates": {"100 °C": {"prefactor_THz": 5.0, "log10_of_the_rate_per_second": {"r²SCAN": 2.5, "HSE06": -2.0, "DD-PBE0": -2.7, "HISS": -5.1, "HSE06, relaxed": -2.1}, "range_in_decades": 7.6}, "250 °C": {"prefactor_THz": 4.9, "log10_of_the_rate_per_second": {"r²SCAN": 5.4, "HSE06": 2.2, "DD-PBE0": 1.7, "HISS": 0.0, "HSE06, relaxed": 2.1}, "range_in_decades": 5.4}, "400 °C": {"prefactor_THz": 4.8, "log10_of_the_rate_per_second": {"r²SCAN": 7.0, "HSE06": 4.5, "DD-PBE0": 4.1, "HISS": 2.8, "HSE06, relaxed": 4.5}, "range_in_decades": 4.2}}}], "barriers_of_the_other_hops_that_were_found,_in_r²SCAN_at_the_lower_cutoff_eV": [1.07, 1.36, 1.39, 1.57, 1.74, 1.98, 2.15], "notes": ["r²SCAN's search also met a minimum 0.20 eV under the start, with the defect 3.5 Å away and 4 of the atoms moved by over 0.5 Å.", "In r²SCAN, HSE06, DD-PBE0, HISS and relaxed HSE06, another charge's lowest form lies under the top of every hop that was found, so it may sooner change its charge in a film that has free electrons. Doing so in place may take more."]}], "note_on_the_runs": "A run of rough relaxations has up to four, with the time of all and the steps of the longest.", "run_times": ["rough r²SCAN relaxations of a search, in our DFT code, 21 runs (169 atoms): 325 to 1,543 s each on 4 vCPUs (AMD EPYC, AMD EPYC 9755, Intel Xeon).", "rough r²SCAN bands, with their saddles and descents, in our DFT code, 59 runs (169 atoms): 136 to 6,316 s each on 4 vCPUs (AMD EPYC, AMD EPYC 9755, Intel Xeon).", "r²SCAN saddle search and single point, in our DFT code, 3 runs (169 atoms): 315 to 452 s each on 8 vCPUs (AMD EPYC 9755).", "single points in HSE06, DD-PBE0, HISS, with the search for lower states, in our DFT code, 6 runs (169 atoms): 39 to 51 s each on one H100.", "HSE06 saddle search and single point, in our DFT code, 3 runs (169 atoms): 32 to 47 s each on one H100.", "r²SCAN relaxation and single point, in our DFT code, 3 runs (169 atoms): 242 to 331 s each on 8 vCPUs (AMD EPYC 9755).", "HSE06 relaxation and single point, in our DFT code, 3 runs (169 atoms): 25 to 39 s each on one H100.", "the whole cell's rough r²SCAN force constants, by finite differences, in our DFT code, 8 runs (169 atoms): 183 to 257 s each on one H100.", "single points in r²SCAN, HSE06, DD-PBE0, HISS, with the search for lower states, in our DFT code, 5 runs (169 atoms): 40 to 77 s each on one H100."]}